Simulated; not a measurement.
{"series": "Paramagnetic pairs with Al on a site of Sn in rutile SnO₂, at the charge -1", "what_changes": "its partner (a small v is a vacancy)", "about": "These values are gathered from the members' own records, and the series may have further members that aren't given here. A pair of members is compared in the methods that have both. The methods disagree on it if two put it in opposite orders, each by more than any stated margin, and it's otherwise too close to tell if one is within that margin. Signs are counted likewise. A percentage is null where the mean size is within the margin. Agreement between methods doesn't show that they're right.", "quantities": [{"quantity": "the principal hyperfine coupling of ¹⁷O, for the shell and along the axis where it's largest in HSE06, in MHz", "methods_and_checks": ["These are calculated by DFT in VASP, in HSE06, a dielectric-dependent PBE0, r²SCAN and PBEsol, all at HSE06's static structure, with no spin–orbit coupling. Even in the hybrids, a small isotropic part can be off by tens of per cent or more for that reason, as each record's tests on radicals show. Each cell has one k-point. For the same spin density a coupling goes as 1/S. Against measured couplings, HSE06's median error in size was 7% for nuclei other than transition-metal guests' own, which passed our check, and 39% for those, which missed it: d³ and d⁵ ions were too small, and the d⁷ and d⁸ ions of Co, Ni and Cu too large."], "members": [{"member": "Al_Sn, S = 1/2", "HSE06": -318.0, "DD-PBE0": -318.0, "r²SCAN": -337.0, "PBEsol": -193.0}, {"member": "Ga_Sn, S = 1/2", "HSE06": -319.0, "DD-PBE0": -318.0, "r²SCAN": -340.0, "PBEsol": -195.0}, {"member": "In_Sn, S = 1/2", "HSE06": -314.0, "DD-PBE0": -313.0, "r²SCAN": -324.0, "PBEsol": -182.0}, {"member": "N_O, S = 1/2", "HSE06": 8.59, "DD-PBE0": 8.46, "r²SCAN": 8.96, "PBEsol": 9.73}], "agreement": {"margin": 1.0, "all methods": {"on_each_member's_sign": {"agree": 4, "disagree": 0}, "on_each_pair's_order": {"agree": 5, "disagree": 0, "too_close_to_tell": 1}}, "DD-PBE0 against HSE06": {"on_each_member's_sign": {"agree": 4, "disagree": 0}, "on_each_pair's_order": {"agree": 5, "disagree": 0, "too_close_to_tell": 1}, "mean_difference": 0.468, "mean_absolute_difference_as_percent_of_the_mean_size": 0.2, "mean_absolute_difference_in_changes_between_members_as_percent_of_their_mean_size": 0.4}, "r²SCAN against HSE06": {"on_each_member's_sign": {"agree": 4, "disagree": 0}, "on_each_pair's_order": {"agree": 5, "disagree": 0, "too_close_to_tell": 1}, "mean_difference": -12.4, "mean_absolute_difference_as_percent_of_the_mean_size": 5.2, "mean_absolute_difference_in_changes_between_members_as_percent_of_their_mean_size": 7.4}, "PBEsol against HSE06": {"on_each_member's_sign": {"agree": 4, "disagree": 0}, "on_each_pair's_order": {"agree": 5, "disagree": 0, "too_close_to_tell": 1}, "mean_difference": 95.5, "mean_absolute_difference_as_percent_of_the_mean_size": 39.8, "mean_absolute_difference_in_changes_between_members_as_percent_of_their_mean_size": 39.9}}}, {"quantity": "the principal hyperfine coupling of ¹¹⁹Sn, for the shell and along the axis where it's largest in HSE06, in MHz", "methods_and_checks": ["These are calculated by DFT in VASP, in HSE06, a dielectric-dependent PBE0, r²SCAN and PBEsol, all at HSE06's static structure, with no spin–orbit coupling. Even in the hybrids, a small isotropic part can be off by tens of per cent or more for that reason, as each record's tests on radicals show. Each cell has one k-point. For the same spin density a coupling goes as 1/S. Against measured couplings, HSE06's median error in size was 7% for nuclei other than transition-metal guests' own, which passed our check, and 39% for those, which missed it: d³ and d⁵ ions were too small, and the d⁷ and d⁸ ions of Co, Ni and Cu too large."], "members": [{"member": "Al_Sn, S = 1/2", "HSE06": 153.0, "DD-PBE0": 153.0, "r²SCAN": 166.0, "PBEsol": 205.0}, {"member": "Ga_Sn, S = 1/2", "HSE06": 161.0, "DD-PBE0": 160.0, "r²SCAN": 171.0, "PBEsol": 199.0}, {"member": "In_Sn, S = 1/2", "HSE06": 144.0, "DD-PBE0": 143.0, "r²SCAN": 151.0, "PBEsol": 173.0}, {"member": "N_O, S = 1/2", "HSE06": 495.0, "DD-PBE0": 489.0, "r²SCAN": 536.0, "PBEsol": 504.0}], "agreement": {"margin": 1.0, "all methods": {"on_each_member's_sign": {"agree": 4, "disagree": 0}, "on_each_pair's_order": {"agree": 5, "disagree": 1}}, "DD-PBE0 against HSE06": {"on_each_member's_sign": {"agree": 4, "disagree": 0}, "on_each_pair's_order": {"agree": 6, "disagree": 0}, "mean_difference": -2.0, "mean_absolute_difference_as_percent_of_the_mean_size": 0.8, "mean_absolute_difference_in_changes_between_members_as_percent_of_their_mean_size": 1.7}, "r²SCAN against HSE06": {"on_each_member's_sign": {"agree": 4, "disagree": 0}, "on_each_pair's_order": {"agree": 6, "disagree": 0}, "mean_difference": 17.8, "mean_absolute_difference_as_percent_of_the_mean_size": 7.5, "mean_absolute_difference_in_changes_between_members_as_percent_of_their_mean_size": 9.9}, "PBEsol against HSE06": {"on_each_member's_sign": {"agree": 4, "disagree": 0}, "on_each_pair's_order": {"agree": 5, "disagree": 1}, "mean_difference": 32.0, "mean_absolute_difference_as_percent_of_the_mean_size": 13.4, "mean_absolute_difference_in_changes_between_members_as_percent_of_their_mean_size": 13.0}}}]}